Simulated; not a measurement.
{"formula": "YMgZn5", "space_group": "Pnma", "property": "Bader charges", "method": {"name": "r²SCAN, with Bader's analysis of the density", "program": "our DFT code", "known_error": "In our tests on over 100 crystals, our DFT code's and VASP's mean charges of an element differed by 0.01 e in the median, and by about 0.3 e at most, in perchlorates, where our DFT code's match a calculation with all the electrons."}, "notes": ["Sites are numbered by element in the order of the structure's list, and are given only where an element's atoms differ by 0.05 e or more.", "A Bader charge is not an oxidation state: in a salt it's usually smaller, and in an alloy it also counts how the atoms share the space.", "Our own script averages the atoms' charges, and gives any maximum of the density on a bond between two like atoms of a non-metal or metalloid to those atoms.", "Electrons between the atoms, as in an electride, count as an atom's unless the density has a maximum there."], "values": {"mean_charges_e": {"Y": 1.58, "Mg": 1.54, "Zn": -0.62}, "charges_of_unlike_sites_e": {"Zn1": -0.54, "Zn2": -0.59, "Zn3": -0.93, "Zn4": -0.53}, "mean_basin_volumes_Å3": {"Y": 16.8, "Mg": 6.4, "Zn": 19.1}}, "structure": {"cell": {"a": 8.593, "b": 5.134, "c": 10.76}, "sites": [["Y", "4c", 0.2378, 0.25, 0.06], ["Mg", "4c", 0.3588, 0.25, 0.359], ["Zn", "4c", 0.0827, 0.25, 0.5199], ["Zn", "4c", 0.1981, 0.25, 0.7425], ["Zn", "4c", 0.4557, 0.25, 0.6019], ["Zn", "8d", 0.0651, 0.0079, 0.3119]], "relaxed_in": "r²SCAN", "starting_structure": "a guess, made by putting other elements into another crystal's structure, and relaxing or resizing it with learned potentials"}, "ground_state": {"method": "r²SCAN", "program": "our DFT code", "energy_above_hull_meV_per_atom": 0, "magnetic_order": "none"}, "run_times": {"this_property": ["Our DFT code, r²SCAN single point with Bader charges (28 atoms, 200 k-points): 44 s on 16 vCPUs (Intel Xeon)."]}}